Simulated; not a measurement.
{"material": "P6₃/mmc WS₂(0001) on Pmmm KAuO₂(001)", "family": "junctions of semiconductors and insulators", "design": {"substrate": "KAuO2", "film": "WS2", "fit": 1}, "method": "One abrupt interface between two stoichiometric slabs in vacuum, at 0 K, with the film strained to the substrate. Indices are on the axes of each space group's standard setting. Each crystal was relaxed beforehand in r²SCAN+rVV10 in VASP. The learned potential PET-MAD ranked its faces and endings, and with D3 chose the arrangement, and but for magnetic metals and some other magnets set the film's thinning and inner displacements and each slab's far face, which DFT holds as they are. r²SCAN+rVV10 in our DFT code (PAW, 480 eV, dipole correction) relaxed up to 6 Å on each side of the interface, and the same atoms of each slab alone, for up to three pairs of endings. The values are those of the pair with the highest work of separation less the cost of its two cuts, which is the potential's less what the bare slabs gain in DFT. Band edges are those of the unstrained bulk crystals in HSE06, plus any spin–orbit shift from r²SCAN in VASP, lined up by the atoms' potentials in each slab's middle, and followed to the interface along any field there.", "check_against_measurements": {"summary": "The valence offsets were compared with published measurements on 103 pairs, whatever face was measured, and the conduction offsets on 40, many of them derived from measured gaps. They were 0.91 and 0.93 eV off (root mean square). Half of the valence offsets were within 0.38 eV, but 19 missed by over 1 eV, and the worst by 3.9 eV. Sorted afterwards, those with a face that is said to be made neutral by a partly filled plane, or with a warning of a field, did no better than predicting no change, and those with a gap of over 6 eV were about 1.2 eV off. The work and the dipole are unchecked. About a fifth of the library was added after this comparison: most of its magnets, ordered alloys and semimetals, every crystal of over 24 atoms, and those with Pr, Nd or a noble gas.", "properties": {"valence offset": {"bar": "missed, with a mean error in a change of 0.92 eV, against a bar of 0.35 and 1.76 for predicting no change", "least_change_taken_as_resolved": "0.95 eV"}, "conduction offset": {"bar": "missed, with a mean error in a change of 0.70 eV, against a bar of 0.35 and 1.42 for predicting no change", "least_change_taken_as_resolved": "0.95 eV"}}}, "warnings": ["Nothing tests how far the two crystals would react in time, or whether this interface could be grown. Other faces, endings or oxygen contents can give very different values."], "caution": "Some of these results are doubtful; see the notes after them.", "substrate": {"formula": "KAuO2", "space_group": "Pmmm", "lattice_lengths_A": [3.025, 3.519, 5.806], "face": "(001)", "cells_in_the_ending": 2, "outer_planes_before_relaxing": "K, O₂ at 1.6 Å, Au₂ at 2.9 Å", "on_the_relaxed_bare_face": "each element's outermost atom lies at a depth of 0.0 Å for K, 1.2 Å for O and 2.5 Å for Au", "hse06_gap_eV": 2.9, "r2scan_rvv10_gap_without_spin_orbit_coupling_eV": 1.52, "spin_orbit_coupling_included": true, "bare_ionisation_energy_eV": 2.66, "bare_electron_affinity_eV": -0.24}, "film": {"formula": "WS2", "space_group": "P6_3/mmc", "lattice_lengths_A": [3.167, 3.167, 12.419], "face": "(0001)", "cells_in_the_ending": 1, "outer_planes_before_relaxing": "S, W at 1.6 Å", "on_the_relaxed_bare_face": "each element's outermost atom lies at a depth of 0.0 Å for S and 1.6 Å for W", "note": "The lattice lengths are the unstrained crystal's, and the bare levels the strained film's.", "hse06_gap_eV": 1.5, "r2scan_rvv10_gap_without_spin_orbit_coupling_eV": 1.11, "spin_orbit_coupling_included": true, "bare_ionisation_energy_eV": 5.22, "bare_electron_affinity_eV": 3.71}, "fit": "8 cells of WS₂(0001) on 6 of KAuO₂(001), with [11-20] along [100], in 63.9 Å² and 192 atoms; the film is strained by −3.8% and −4.5% in the plane and +2.7% along its normal", "values": {"valence_offset_eV": 0.08, "conduction_offset_eV": -1.32, "work_of_separation_J_per_m2": 0.29, "shortest_distance_across_A": 3.16, "interface_dipole_eV": 2.63, "alignment": "between types I and II, as the two valence edges are nearly level"}, "standard_errors": {}, "definitions": {"valence_offset_eV": "The film's valence edge less the substrate's.", "conduction_offset_eV": "The film's conduction edge less the substrate's.", "work_of_separation_J_per_m2": "The energy to part the interface into two relaxed slabs, with the film still strained.", "shortest_distance_across_A": "The shortest distance between an atom of the substrate and one of the film.", "interface_dipole_eV": "How far joining raises the film's levels against the substrate's, from where a common vacuum level puts them."}, "search": ["the learned potential PET-MAD, with D3's dispersion, relaxed 32 placings, and has a work of separation of 0.56 J/m² for this one", "KAuO₂(001) is made neutral by a partly filled outer plane, and ends, before relaxing and in 2 cells of its face, in K, O₂ at 1.6 Å, Au₂ at 2.9 Å", "WS₂ ends, before relaxing and in one cell of its face, in S, W at 1.6 Å"], "other_endings": [], "bonding": "shortest distance across 3.16 Å (S–K, the film's atom first); contacts within 1.17 times their covalent radii and 0.7 Å of both atoms' shortest: S–K 6.3 per nm² at 3.16–3.38 Å", "structure": {"cell_A": [[-6.05, 0.0, 0.0], [3.025, -10.558, 0.0], [0.0, 0.0, 61.44]], "symbols": "K O O Au Au O O K K O O Au Au O O K K O O Au Au O O K K O O Au Au O O K K O O Au Au O O K K O O Au Au O O K K O O Au Au O O K K O O Au Au O O K K O O Au Au O O K K O O Au Au O O K K O O Au Au O O K K O O Au Au O O K S W S S W S S W S S W S S W S S W S S W S S W S S W S S W S S W S S W S S W S S W S S W S S W S S W S S W S S W S S W S S W S S W S S W S S W S S W S S W S S W S S W S S W S S W S S W S S W S", "substrate_atoms": 96, "positions_from_the_learned_potential_A": [[-0.01, -7.04, 6.87], [1.51, -5.28, 8.09], [-4.54, -1.75, 8.09], [-0.0, -1.81, 9.42], [-0.0, -5.22, 9.42], [1.51, -5.28, 10.75], [-4.54, -1.76, 10.75], [-0.0, -7.04, 12.32], [-0.0, -3.52, 12.32], [1.51, -5.28, 13.89], [-4.54, -1.76, 13.89], [-0.0, -1.76, 15.23], [0.0, -5.28, 15.23], [1.51, -5.28, 16.56], [-4.54, -1.76, 16.56], [-0.0, -7.04, 18.13], [-0.0, -3.52, 18.13], [1.51, -5.28, 19.7], [-4.54, -1.76, 19.7], [-0.0, -1.76, 21.03], [0.0, -5.28, 21.03], [1.51, -5.28, 22.37], [-4.54, -1.76, 22.37], [-0.0, -7.04, 23.93], [-0.0, -3.52, 23.93], [1.51, -5.28, 25.49], [-4.54, -1.76, 25.46], [-0.01, -1.72, 26.79], [-0.0, -5.31, 26.83], [-4.54, -5.26, 28.13], [-4.54, -1.77, 28.09], [-0.01, -3.47, 29.48], [-3.03, -3.52, 6.87], [-1.52, -1.76, 8.09], [1.51, -8.79, 8.09], [-0.0, -8.85, 9.42], [-3.03, -1.7, 9.42], [-1.52, -1.76, 10.75], [1.51, -8.8, 10.75], [-3.02, -3.52, 12.32], [-3.02, 0.0, 12.32], [-1.51, -1.76, 13.89], [1.51, -8.8, 13.89], [-0.0, -8.8, 15.23], [-3.02, -1.76, 15.23], [-1.51, -1.76, 16.56], [1.51, -8.8, 16.56], [-3.02, -3.52, 18.13], [-3.02, 0.0, 18.13], [-1.51, -1.76, 19.7], [1.51, -8.8, 19.7], [-0.0, -8.8, 21.03], [-3.02, -1.76, 21.03], [-1.51, -1.76, 22.37], [1.51, -8.8, 22.37], [-3.02, -3.52, 23.93], [-3.02, 0.0, 23.93], [-1.52, -1.76, 25.46], [1.51, -8.8, 25.49], [-0.0, -8.75, 26.82], [-3.03, -1.8, 26.79], [-1.52, -1.77, 28.09], [1.51, -8.8, 28.13], [-3.03, -0.05, 29.44], [3.02, -10.55, 6.87], [-1.52, -8.8, 8.09], [-1.52, -5.27, 8.09], [-3.03, -5.33, 9.42], [-3.03, -8.74, 9.42], [-1.52, -8.8, 10.75], [-1.52, -5.28, 10.75], [0.0, 0.0, 12.32], [-3.02, -7.04, 12.32], [-1.51, -8.8, 13.89], [-1.51, -5.28, 13.89], [-3.02, -5.28, 15.23], [-3.02, -8.8, 15.23], [-1.51, -8.8, 16.56], [-1.51, -5.28, 16.56], [0.0, 0.0, 18.13], [-3.02, -7.04, 18.13], [-1.51, -8.8, 19.7], [-1.51, -5.28, 19.7], [-3.02, -5.28, 21.03], [-3.02, -8.8, 21.03], [-1.51, -8.8, 22.37], [-1.51, -5.28, 22.37], [0.0, 0.0, 23.93], [-3.02, -7.04, 23.93], [-1.52, -8.8, 25.49], [-1.52, -5.28, 25.49], [-3.03, -5.23, 26.82], [-3.03, -8.84, 26.82], [-1.52, -8.8, 28.13], [-1.52, -5.26, 28.13], [-3.03, -7.02, 29.49], [-4.51, -3.65, 54.57], [0.03, -4.53, 52.96], [-4.51, -3.64, 51.35], [0.02, -4.55, 48.28], [-4.52, -3.66, 46.67], [0.02, -4.55, 45.06], [-4.52, -3.66, 41.9], [0.02, -4.55, 40.29], [-4.52, -3.67, 38.68], [0.0, -4.56, 35.61], [-4.53, -3.68, 34.0], [0.0, -4.58, 32.41], [0.03, -6.28, 54.57], [-1.48, -7.17, 52.96], [0.03, -6.28, 51.35], [-1.49, -7.19, 48.28], [0.02, -6.3, 46.67], [-1.49, -7.19, 45.06], [0.02, -6.3, 41.9], [-1.5, -7.19, 40.29], [0.02, -6.31, 38.68], [-1.51, -7.2, 35.62], [0.0, -6.33, 34.02], [-1.51, -7.21, 32.41], [-1.48, -3.65, 54.57], [-3.0, -4.53, 52.96], [-1.48, -3.64, 51.35], [-3.0, -4.55, 48.28], [-1.49, -3.66, 46.67], [-3.01, -4.55, 45.06], [-1.5, -3.66, 41.9], [-3.01, -4.55, 40.29], [-1.5, -3.67, 38.68], [-3.02, -4.56, 35.61], [-1.52, -3.68, 34.0], [-3.02, -4.57, 32.38], [-3.0, -6.28, 54.57], [1.54, -7.17, 52.96], [-3.0, -6.28, 51.35], [1.53, -7.19, 48.28], [-3.01, -6.3, 46.67], [1.53, -7.19, 45.06], [-3.01, -6.3, 41.9], [1.53, -7.19, 40.29], [-3.01, -6.31, 38.68], [1.52, -7.2, 35.62], [-3.02, -6.32, 34.01], [1.51, -7.21, 32.41], [1.54, -8.92, 54.57], [0.03, -9.81, 52.96], [1.54, -8.92, 51.35], [0.02, -9.83, 48.28], [1.53, -8.94, 46.67], [0.02, -9.83, 45.06], [1.53, -8.94, 41.9], [0.02, -9.83, 40.29], [1.53, -8.94, 38.68], [0.0, -9.85, 35.62], [1.52, -8.96, 34.02], [0.0, -9.83, 32.43], [-1.48, -8.92, 54.57], [-3.0, -9.81, 52.96], [-1.48, -8.92, 51.35], [-3.0, -9.83, 48.28], [-1.49, -8.94, 46.67], [-3.01, -9.83, 45.06], [-1.5, -8.94, 41.9], [-3.01, -9.83, 40.29], [-1.5, -8.94, 38.68], [-3.02, -9.85, 35.62], [-1.52, -8.96, 34.02], [-3.02, -9.84, 32.39], [0.03, -1.01, 54.57], [-1.48, -1.89, 52.96], [0.03, -1.0, 51.35], [-1.49, -1.91, 48.28], [0.02, -1.02, 46.67], [-1.49, -1.91, 45.06], [0.02, -1.03, 41.9], [-1.5, -1.91, 40.29], [0.02, -1.03, 38.68], [-1.51, -1.93, 35.61], [0.0, -1.04, 34.0], [-1.51, -1.92, 32.39], [-3.0, -1.01, 54.57], [-4.51, -1.89, 52.96], [-3.0, -1.0, 51.35], [-4.52, -1.91, 48.28], [-3.01, -1.02, 46.67], [-4.52, -1.91, 45.06], [-3.01, -1.03, 41.9], [-4.52, -1.91, 40.29], [-3.01, -1.03, 38.68], [-4.54, -1.93, 35.61], [-3.02, -1.05, 34.0], [-4.53, -1.92, 32.39]], "relaxed_positions_A": [[-0.01, -7.04, 6.87], [1.51, -5.28, 8.09], [-4.54, -1.75, 8.09], [-0.0, -1.81, 9.42], [-0.0, -5.22, 9.42], [1.51, -5.28, 10.75], [-4.54, -1.76, 10.75], [0.0, -7.04, 12.32], [0.0, -3.52, 12.32], [1.51, -5.28, 13.89], [-4.54, -1.76, 13.89], [0.0, -1.76, 15.23], [0.0, -5.28, 15.23], [1.51, -5.28, 16.56], [-4.54, -1.76, 16.56], [0.0, -7.04, 18.13], [0.0, -3.52, 18.13], [1.51, -5.28, 19.7], [-4.54, -1.76, 19.7], [0.0, -1.76, 21.03], [0.0, -5.28, 21.03], [1.51, -5.28, 22.37], [-4.54, -1.76, 22.37], [0.0, -7.04, 23.93], [0.0, -3.52, 23.93], [1.51, -5.28, 25.5], [-4.54, -1.76, 25.47], [-0.0, -1.73, 26.8], [-0.0, -5.31, 26.83], [-4.54, -5.27, 28.14], [-4.54, -1.76, 28.11], [-0.0, -3.48, 29.41], [-3.03, -3.52, 6.87], [-1.52, -1.76, 8.09], [1.51, -8.79, 8.09], [-0.0, -8.85, 9.42], [-3.03, -1.7, 9.42], [-1.52, -1.76, 10.75], [1.51, -8.8, 10.75], [-3.02, -3.52, 12.32], [-3.02, 0.0, 12.32], [-1.51, -1.76, 13.89], [1.51, -8.8, 13.89], [0.0, -8.8, 15.23], [-3.02, -1.76, 15.23], [-1.51, -1.76, 16.56], [1.51, -8.8, 16.56], [-3.02, -3.52, 18.13], [-3.02, 0.0, 18.13], [-1.51, -1.76, 19.7], [1.51, -8.8, 19.7], [0.0, -8.8, 21.03], [-3.02, -1.76, 21.03], [-1.51, -1.76, 22.37], [1.51, -8.8, 22.37], [-3.02, -3.52, 23.93], [-3.02, 0.0, 23.93], [-1.51, -1.76, 25.47], [1.51, -8.8, 25.5], [-0.0, -8.75, 26.83], [-3.03, -1.8, 26.8], [-1.51, -1.76, 28.11], [1.51, -8.79, 28.14], [-3.03, -0.04, 29.39], [3.02, -10.55, 6.87], [-1.52, -8.8, 8.09], [-1.52, -5.27, 8.09], [-3.03, -5.33, 9.42], [-3.03, -8.74, 9.42], [-1.52, -8.8, 10.75], [-1.52, -5.28, 10.75], [0.0, 0.0, 12.32], [-3.02, -7.04, 12.32], [-1.51, -8.8, 13.89], [-1.51, -5.28, 13.89], [-3.02, -5.28, 15.23], [-3.02, -8.8, 15.23], [-1.51, -8.8, 16.56], [-1.51, -5.28, 16.56], [0.0, 0.0, 18.13], [-3.02, -7.04, 18.13], [-1.51, -8.8, 19.7], [-1.51, -5.28, 19.7], [-3.02, -5.28, 21.03], [-3.02, -8.8, 21.03], [-1.51, -8.8, 22.37], [-1.51, -5.28, 22.37], [0.0, 0.0, 23.93], [-3.02, -7.04, 23.93], [-1.51, -8.8, 25.5], [-1.51, -5.28, 25.5], [-3.03, -5.24, 26.83], [-3.03, -8.83, 26.83], [-1.51, -8.79, 28.14], [-1.51, -5.27, 28.14], [-3.03, -7.03, 29.43], [-4.52, -3.66, 54.68], [0.02, -4.54, 53.07], [-4.52, -3.66, 51.46], [0.01, -4.56, 48.38], [-4.53, -3.68, 46.78], [0.01, -4.56, 45.17], [-4.53, -3.68, 42.01], [0.01, -4.56, 40.4], [-4.53, -3.68, 38.79], [0.0, -4.56, 35.66], [-4.53, -3.68, 34.04], [0.0, -4.58, 32.45], [0.02, -6.3, 54.68], [-1.49, -7.18, 53.07], [0.02, -6.3, 51.46], [-1.5, -7.2, 48.38], [0.01, -6.32, 46.78], [-1.5, -7.2, 45.17], [0.01, -6.32, 42.01], [-1.51, -7.2, 40.4], [0.01, -6.32, 38.79], [-1.51, -7.2, 35.67], [0.0, -6.33, 34.06], [-1.51, -7.21, 32.44], [-1.49, -3.66, 54.68], [-3.01, -4.54, 53.07], [-1.49, -3.66, 51.46], [-3.01, -4.56, 48.38], [-1.5, -3.68, 46.78], [-3.02, -4.56, 45.17], [-1.51, -3.68, 42.01], [-3.02, -4.56, 40.4], [-1.51, -3.68, 38.79], [-3.02, -4.56, 35.66], [-1.51, -3.68, 34.04], [-3.02, -4.57, 32.43], [-3.01, -6.3, 54.68], [1.53, -7.18, 53.07], [-3.01, -6.3, 51.46], [1.52, -7.2, 48.38], [-3.02, -6.32, 46.78], [1.52, -7.2, 45.17], [-3.02, -6.32, 42.01], [1.52, -7.2, 40.4], [-3.02, -6.32, 38.79], [1.52, -7.2, 35.67], [-3.02, -6.32, 34.05], [1.51, -7.21, 32.44], [1.53, -8.94, 54.68], [0.02, -9.82, 53.07], [1.53, -8.94, 51.46], [0.01, -9.84, 48.38], [1.52, -8.96, 46.78], [0.01, -9.84, 45.17], [1.52, -8.96, 42.01], [0.01, -9.84, 40.4], [1.52, -8.96, 38.79], [0.0, -9.85, 35.67], [1.52, -8.96, 34.06], [0.0, -9.84, 32.46], [-1.49, -8.94, 54.68], [-3.01, -9.82, 53.07], [-1.49, -8.94, 51.46], [-3.01, -9.84, 48.38], [-1.5, -8.96, 46.78], [-3.02, -9.84, 45.17], [-1.51, -8.96, 42.01], [-3.02, -9.84, 40.4], [-1.51, -8.96, 38.79], [-3.02, -9.85, 35.67], [-1.51, -8.96, 34.06], [-3.02, -9.84, 32.43], [0.02, -1.02, 54.68], [-1.49, -1.9, 53.07], [0.02, -1.02, 51.46], [-1.5, -1.92, 48.38], [0.01, -1.04, 46.78], [-1.5, -1.92, 45.17], [0.01, -1.04, 42.01], [-1.51, -1.92, 40.4], [0.01, -1.04, 38.79], [-1.51, -1.93, 35.66], [0.0, -1.04, 34.04], [-1.51, -1.93, 32.43], [-3.01, -1.02, 54.68], [-4.52, -1.9, 53.07], [-3.01, -1.02, 51.46], [-4.53, -1.92, 48.38], [-3.02, -1.04, 46.78], [-4.53, -1.92, 45.17], [-3.02, -1.04, 42.01], [-4.53, -1.92, 40.4], [-3.02, -1.04, 38.79], [-4.54, -1.93, 35.66], [-3.02, -1.05, 34.05], [-4.54, -1.93, 32.43]], "largest_force_eV_per_A": 0.011}, "notes_on_the_results": {"warnings": ["KAuO₂'s bare levels, and so the dipole, are those of its partly filled plane, and may be far from a real surface's. So may the line-up, where the crystals hardly bond.", "In the slab of WS₂, the elements' potentials have shifted from the bulk's by amounts that differ by 0.27 eV, and their mean places its edges.", "The joined cell has next to no gap in r²SCAN, so the offsets depend on how the states there are filled."]}, "run_times": ["structure search with the learned potential PET-MAD and D3 (192 atoms): 333 s on 16 vCPUs (AMD EPYC).", "r²SCAN+rVV10 potentials and edges of a bulk crystal in our DFT code, 2 runs (4 to 6 atoms): 5 to 7 s each on 16 vCPUs (AMD EPYC).", "HSE06 band edges of a bulk crystal in our DFT code, 2 runs (4 to 6 atoms): 8 to 10 s each on 16 vCPUs (AMD EPYC, Intel Xeon).", "r²SCAN+rVV10 relaxation of a slab in our DFT code, 3 runs (96 to 192 atoms): 38 to 776 s each on 16 vCPUs (AMD EPYC).", "r²SCAN+rVV10 single point of a slab in our DFT code, 3 runs (96 to 192 atoms): 47 to 198 s each on 16 vCPUs (AMD EPYC, Intel Xeon)."]}